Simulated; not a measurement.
{"series": "Pairs of As on a site of Ga with a defect on a site of As in zinc-blende GaAs, at the charge +1", "what_changes": "the partner", "about": "These values are gathered from the members' own records, and the series may have further members that aren't given here. A pair of members is compared in the methods that have both. The methods disagree on it if two put it in opposite orders, each by more than any stated margin, and it's otherwise too close to tell if one is within that margin. Signs are counted likewise. A percentage is null where the mean size is within the margin. Agreement between methods doesn't show that they're right.", "quantities": [{"quantity": "the relaxation volume with the Fermi level tied to the conduction band's edge, in Å³", "methods_and_checks": ["Plane-wave PAW DFT, from supercells' stresses, with each method on its own lattice. Against measurements, and as a share of their mean size, HSE06 missed the volumes of 12 dopants in Si, Ge, GaAs and diamond by 20% on average, the pressure shifts of 16 levels in Si, Ge, GaAs and InP by 19%, and the traceless dipoles of 6 defects in Si and diamond by 26%, with every clear sign right. Most of those levels' shifts are largely the band's own. No other host was checked, and so no oxide or nitride."], "members": [{"member": "C on a site of As", "HSE06": -6.4, "DD-r²SCAN": -5.3, "r²SCAN": -5.5}, {"member": "Ga on a site of As", "HSE06": 26.1, "DD-r²SCAN": 25.1, "r²SCAN": 24.7}, {"member": "O on a site of As", "HSE06": 2.5, "DD-r²SCAN": 2.7, "r²SCAN": 2.6}, {"member": "S on a site of As", "HSE06": 23.8, "DD-r²SCAN": 23.8, "r²SCAN": 23.7}, {"member": "Se on a site of As", "HSE06": 30.2, "DD-r²SCAN": 30.1, "r²SCAN": 30.1}, {"member": "Te on a site of As", "HSE06": 34.4, "DD-r²SCAN": 34.8, "r²SCAN": 34.9}], "agreement": {"margin": 0.7, "all methods": {"on_each_member's_sign": {"agree": 6, "disagree": 0}, "on_each_pair's_order": {"agree": 15, "disagree": 0}}, "DD-r²SCAN against HSE06": {"on_each_member's_sign": {"agree": 6, "disagree": 0}, "on_each_pair's_order": {"agree": 15, "disagree": 0}, "mean_difference": 0.1, "mean_absolute_difference_as_percent_of_the_mean_size": 2.3, "mean_absolute_difference_in_changes_between_members_as_percent_of_their_mean_size": 4.2}, "r²SCAN against HSE06": {"on_each_member's_sign": {"agree": 6, "disagree": 0}, "on_each_pair's_order": {"agree": 15, "disagree": 0}, "mean_difference": -0.0167, "mean_absolute_difference_as_percent_of_the_mean_size": 2.5, "mean_absolute_difference_in_changes_between_members_as_percent_of_their_mean_size": 4.7}}}]}